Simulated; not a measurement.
{"what": "One Ar atom of 35 eV hits bare TiN(100), along the normal, as an ion from a plasma would", "aimed_at": "a point 0.1 Å from the highest atom, which is N", "series": "Other records change one of the energy, the projectile, the angle, the aim and the surface.", "method": "Born–Oppenheimer dynamics on r²SCAN forces from plane-wave PAW DFT in VASP, at a cutoff of 400 eV, with the PAW files Ti_sv_GW, N_GW_new and Ar_GW, the Γ point, Gaussian smearing of 0.2 eV and no dipole correction. Our script moved the atoms by velocity Verlet, with a varying time step. The slab was relaxed in r²SCAN, to forces of 0.03 eV/Å, and starts at rest, with no thermal or zero-point motion. The Ar arrives as a neutral atom with 35 eV far from the surface, and stands for an ion that has been neutralised on its way in. The atoms at the slab's back are on weak springs, with friction and a mass of at least 16 daltons, so that they take up the shock as a deep solid would. Atoms over 5.3 Å to the side of the first contact have a weaker friction, which takes up what would have spread sideways, unless the projectile has touched them or they're off their sites. Spin-polarised states are tried as atoms come loose, but only for H and for those with two or more unpaired electrons when free, and not always for fast ones, which can be taken out from 1 Å beyond a bond's length. If a trial's state is lower, and the atom or group that gains the moment is loose, that gets the difference back as motion, having been pulled back by too high a state. Otherwise the difference is lost. Whatever comes clear of the slab is taken out of the cell, and its energy is corrected for the rest of its way by calculating it and the slab apart. The run ends 60 fs after the last atom had 1 eV or was on its way out, or at a limit of time or steps. It goes on for up to 510 fs after the hardest collision while a halogen, or a projectile heavier than He, is driven in and most of the energy is potential, since it may then rebound. If a bond has changed, an atom other than H is over 2 Å from its place, or the slab has gained or lost an atom, it's then relaxed with its back held, which is a sudden quench.", "surface": "The slab was cut from the bulk crystal, with 4 atomic layers. The lowest 2 are held at the bulk's places. For this impact it was repeated sideways, to 2.5 times the area and thickened by 2.1 Å of its crystal. The cell is Ti₁₀₀N₁₀₀, over 178 Å², and 8.5 Å thick. Here only 40 atoms count as its back, and the rest are free.", "known_errors": "This is one trajectory, and no yield or mean. The first collision changes smoothly with the aim and the energy, but what leaves and what damage stays can change wholly with a shift of a few tenths of an Å, as a real surface's vibrations would bring. The surface is undamaged, where one under a plasma is soon disordered. The electrons stay in their ground state, so an ion's neutralisation energy and any heating of the electrons are left out. Along the part of its path that lies no more than 1 Å outside the slab, Lindhard and Scharff's formula puts the projectile's loss to them at 0.5 eV (2% of its energy), which is only a rough guide for so slow an atom. The usual cells' sizes and frictions were tested with the learned potential NEP89 and a ZBL repulsion, on 780 impacts of Ar at 25 to 75 eV on 13 surfaces, against cells of about 800 to 1,500 atoms, which for the amorphous ones were wider but no deeper. The projectile's fate was the same in 97%, and the energy that it kept differed by a mean 0.4% of the impact's. Where either cell lost an atom off its top, both lost as many in about 70%. The counts of broken bonds differed by 28% of their mean. This sort of impact hasn't been checked against measurements.", "depths": "Depths count down from the host's top, which is the highest atom of its own elements in the slab at rest, outside any loose molecule, and are negative above that. Bonds are judged by distance.", "first_atoms_near_the_line_of_flight_in_r²SCAN": [{"atom": "N", "depth_Å": 0.0, "off_the_line_by_Å": 0.1, "bonded_to": "5 Ti", "its_shortest_bond_Å": 2.12, "Bader_charge_e": -1.77}, {"atom": "Ti", "depth_Å": 2.18, "off_the_line_by_Å": 0.1, "bonded_to": "6 N", "its_shortest_bond_Å": 2.11, "Bader_charge_e": 1.76}, {"atom": "N", "depth_Å": 4.28, "off_the_line_by_Å": 0.1, "bonded_to": "6 Ti", "its_shortest_bond_Å": 2.1, "Bader_charge_e": -1.83}, {"atom": "Ti", "depth_Å": 6.38, "off_the_line_by_Å": 0.1, "bonded_to": "6 N", "its_shortest_bond_Å": 2.07, "Bader_charge_e": 1.81}], "outcome_in_r²SCAN": "The Ar is reflected, and keeps 7.25 eV (20.7% of its energy). Nothing else leaves within 230 fs. No bond is left broken or new.", "the_trajectory_in_r²SCAN": {"fs": 230, "steps": 118, "the_projectile's_greatest_depth_Å": -0.33, "its_closest_approaches_Å": {"N": 1.49, "Ti": 2.14}, "what_came_clear": [{"what": "Ar", "through": "the top", "clear_after_fs": 149, "kinetic_energy_far_away_eV": 7.25, "degrees_from_the_normal": 12, "turned_by_degrees": 168, "cost_of_the_rest_of_its_way_when_taken_out_eV": 0.02}], "greatest_kinetic_energy_of_one_of_the_slab's_atoms_eV": {"Ti": {"in_the_trajectory": 10.01, "from_a_head-on_collision_of_two_free_atoms": 34.72}, "N": {"in_the_trajectory": 6.83, "from_a_head-on_collision_of_two_free_atoms": 26.91}}, "where_the_energy_is_at_the_end_eV": {"the_motion_of_all_that_left": 7.25, "the_motion_of_all_that_stayed": 9.43, "potential_energy": 10.36, "taken_up_by_friction": 7.89, "lost_by_the_total's_error": 0.07}, "some_steps": {"columns": ["fs", "the projectile's depth, Å", "its kinetic energy, eV", "its nearest atom, Å", "the slab's kinetic energy, eV", "the potential energy, eV"], "rows": [[1.0, -3.57, 35.03, "N 3.57", 0.0, -0.03], [6.0, -2.92, 34.86, "N 2.92", 0.0, 0.1], [11.0, -2.27, 33.68, "N 2.29", 0.02, 1.25], [16.3, -1.63, 27.34, "N 1.73", 0.81, 6.81], [22.6, -1.0, 14.53, "N 1.50", 6.11, 14.29], [25.4, -0.78, 9.8, "N 1.56", 7.29, 17.77], [37.2, -0.35, 0.49, "N 1.50", 15.72, 18.8], [63.5, -0.72, 1.58, "Ti 2.37", 10.25, 23.07], [100.1, -1.92, 3.71, "N 2.26", 15.52, 13.88], [113.6, -2.57, 6.43, "N 2.35", 14.35, 11.52], [124.9, -3.22, 7.24, "N 3.04", 14.23, 10.22], [146.8, -4.49, 7.27, "N 4.34", 12.03, 11.36], [188.0, null, null, null, 8.89, 12.66], [229.8, null, null, null, 9.43, 10.36]]}}, "the_hardest_collision": {"about": "The step with the greatest force on the projectile, before anything had left. Its potential energy counts from the slab at rest and the projectile far away, and is a single point in each method on r²SCAN's structures. ", "fs": 25.4, "depth_Å": -0.78, "nearest_atom": "N", "distance_Å": 1.56, "r²SCAN_force_eV_per_Å": 23.2, "the_projectile's_kinetic_energy_eV": 9.8, "potential_energy_eV": {"r²SCAN": 17.77, "r²SCAN+rVV10": 17.55, "PBEsol": 16.72, "RPBE": 18.35}, "the_methods'_spread": "1.63 eV, which is 5% of the impact's energy"}, "starting_structure": {"about": "36 atoms at and beneath the first contact, relaxed in r²SCAN. All places are in Cartesian Å, with x and y from the aim, and z from the host's top. The line of flight crosses x = y = 0 at z = -0.02.", "cell": [[12.673, 4.224, 0.0], [-4.224, 12.673, 0.0], [0.0, 0.0, 22.5]], "atoms": ["N -0.09 -0.03 0.00", "N 2.02 2.08 0.00", "N 2.02 -2.15 0.00", "N -2.20 2.08 0.00", "N -2.20 -2.15 0.00", "N 4.13 -0.03 0.00", "N -0.09 4.19 0.00", "N -0.09 -4.26 0.00", "N -4.32 -0.03 0.00", "Ti 2.02 -0.03 -0.18", "Ti -0.09 2.08 -0.18", "Ti -0.09 -2.15 -0.18", "Ti -2.20 -0.03 -0.18", "Ti 4.13 2.08 -0.18", "Ti 2.02 4.19 -0.18", "Ti 4.13 -2.15 -0.18", "Ti 2.02 -4.26 -0.18", "Ti -2.20 4.19 -0.18", "N 2.02 -0.03 -2.16", "N -0.09 2.08 -2.16", "N -0.09 -2.15 -2.16", "N -2.20 -0.03 -2.16", "Ti -0.09 -0.03 -2.18", "Ti 2.02 2.08 -2.18", "Ti 2.02 -2.15 -2.18", "Ti -2.20 2.08 -2.18", "Ti -2.20 -2.15 -2.18", "Ti 4.13 -0.03 -2.18", "Ti -0.09 4.19 -2.18", "Ti -0.09 -4.26 -2.18", "Ti -4.32 -0.03 -2.18", "Ti 2.02 -0.03 -4.26", "Ti -0.09 2.08 -4.26", "Ti -0.09 -2.15 -4.26", "Ti -2.20 -0.03 -4.26", "N -0.09 -0.03 -4.28"]}, "run_times": ["r²SCAN relaxation in VASP, 2 runs (200 atoms): 3,911 to 8,617 s each on 32 vCPUs (AMD EPYC).", "single points of a free atom or molecule in VASP, in several spin states (r²SCAN) (1 atoms): 32 s on 16 vCPUs (AMD EPYC).", "a leg of a r²SCAN trajectory in VASP, 5 runs (201 atoms): 2,998 to 13,507 s each on 32 vCPUs (AMD EPYC, Intel Xeon).", "single points in VASP (r²SCAN, r²SCAN+rVV10, PBEsol, RPBE), 2 runs (200 to 201 atoms): 1,867 to 2,329 s each on 32 vCPUs (AMD EPYC).", "single points of a free atom or molecule in VASP, in several spin states (r²SCAN, r²SCAN+rVV10, PBEsol, RPBE) (1 atoms): 54 s on 16 vCPUs (AMD EPYC).", "r²SCAN single point in VASP, with Bader's charges by critic2 (200 atoms): 1,158 s on 32 vCPUs (AMD EPYC)."]}